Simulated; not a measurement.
{"series": "Guests at the Σ11 (332)[1-10] symmetric tilt boundary of W (bcc)", "what_changes": "the guest", "about": "These values are gathered from the members' own records, and the series may have further members that aren't given here. A pair of members is compared in the methods that have both. The methods disagree on it if two put it in opposite orders, each by more than any stated margin, and it's otherwise too close to tell if one is within that margin. Signs are counted likewise. A percentage is null where the mean size is within the margin. Agreement between methods doesn't show that they're right.", "quantities": [{"quantity": "segregation energy, in eV: the guest's lowest form at the boundary less its lowest in the bulk, so negative where it's bound", "methods_and_checks": ["r²SCAN relaxations, from a learned potential's search, with the other methods as single points on those structures, scaled to their own lattices. They're at 0 K, with one guest in a small periodic cell. In our tests on 14 cases in metals, twice the area moved the lowest segregation energy by 0.04 eV on average (6% of the mean size, and at most 0.20 eV), and the change in the work of separation by 0.05 eV on average (5% of the mean size, and at most 0.39 eV). Harder searches on other potentials found a form over 0.05 eV lower, in the bulk or at the boundary, in none of 40 random cases, and on the faces in 1 of 40. This sort missed its lab check, of segregation energies in metals. Differences between guests' enthalpies in one metal were off by 0.43 eV, or 139% of their measured size. The median of three of our higher-energy boundaries stood for a polycrystal. Ours is the lowest site's energy at 0 K, while a measurement is made hot, and averages over many sites."], "members": [{"member": "B", "r²SCAN": -2.97, "PBEsol": -2.93, "RPBE": -2.74}, {"member": "C", "r²SCAN": -2.8, "PBEsol": -2.77, "RPBE": -2.59}, {"member": "Si", "r²SCAN": -1.36, "PBEsol": -1.09, "RPBE": -1.16}], "agreement": {"margin": 0.05, "all methods": {"on_each_member's_sign": {"agree": 3, "disagree": 0}, "on_each_pair's_order": {"agree": 3, "disagree": 0}}, "PBEsol against r²SCAN": {"on_each_member's_sign": {"agree": 3, "disagree": 0}, "on_each_pair's_order": {"agree": 3, "disagree": 0}, "mean_difference": 0.113, "mean_absolute_difference_as_percent_of_the_mean_size": 4.8, "mean_absolute_difference_in_changes_between_members_as_percent_of_their_mean_size": 14.9}, "RPBE against r²SCAN": {"on_each_member's_sign": {"agree": 3, "disagree": 0}, "on_each_pair's_order": {"agree": 3, "disagree": 0}, "mean_difference": 0.213, "mean_absolute_difference_as_percent_of_the_mean_size": 9.0, "mean_absolute_difference_in_changes_between_members_as_percent_of_their_mean_size": 1.9}}}, {"quantity": "change in the ideal work of separation, in eV for each guest, when the boundary is parted into two free faces, with the guest in its lowest form on or just under either face", "methods_and_checks": ["r²SCAN relaxations, from a learned potential's search, with the other methods as single points on those structures, scaled to their own lattices. They're at 0 K, with one guest in a small periodic cell. In our tests on 14 cases in metals, twice the area moved the lowest segregation energy by 0.04 eV on average (6% of the mean size, and at most 0.20 eV), and the change in the work of separation by 0.05 eV on average (5% of the mean size, and at most 0.39 eV). Harder searches on other potentials found a form over 0.05 eV lower, in the bulk or at the boundary, in none of 40 random cases, and on the faces in 1 of 40. This sort passed its lab check, of the sign of a guest's effect on cohesion in metals. Most of those measurements are loose, and the size of the change is unchecked."], "members": [{"member": "B", "r²SCAN": 0.4, "PBEsol": 0.44, "RPBE": 0.47}, {"member": "C", "r²SCAN": 0.69, "PBEsol": 0.8, "RPBE": 0.62}, {"member": "Si", "r²SCAN": -1.01, "PBEsol": -1.11, "RPBE": -1.04}], "agreement": {"margin": 0.05, "all methods": {"on_each_member's_sign": {"agree": 3, "disagree": 0}, "on_each_pair's_order": {"agree": 3, "disagree": 0}}, "PBEsol against r²SCAN": {"on_each_member's_sign": {"agree": 3, "disagree": 0}, "on_each_pair's_order": {"agree": 3, "disagree": 0}, "mean_difference": 0.0167, "mean_absolute_difference_as_percent_of_the_mean_size": 11.9, "mean_absolute_difference_in_changes_between_members_as_percent_of_their_mean_size": 12.4}, "RPBE against r²SCAN": {"on_each_member's_sign": {"agree": 3, "disagree": 0}, "on_each_pair's_order": {"agree": 3, "disagree": 0}, "mean_difference": -0.01, "mean_absolute_difference_as_percent_of_the_mean_size": 8.1, "mean_absolute_difference_in_changes_between_members_as_percent_of_their_mean_size": 8.2}}}]}